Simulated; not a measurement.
{"formula": "SrGaSbO", "space_group": "P6_3mc", "property": "effective masses", "method": {"name": "r²SCAN without spin–orbit coupling or phonons, as the bare bands' conductivity masses, averaged over each edge's carriers at 300 K", "program": "The DFT code and BoltzTraP2 26.3.1", "known_error": "In our tests against HSE06 with spin–orbit coupling, r²SCAN's mean masses were 8% off for the electrons of 12 semiconductors and 13% off for the holes of nine, which were mostly too light."}, "notes": ["A carrier's mass is the harmonic mean over directions.", "The distance to the next band is the least at one k-point, among the states within 0.1 eV of the edge.", "Spin–orbit coupling on its heavy atoms can change the masses markedly.", "The remaining notes are on the crystal's structure and ground state.", "The gap in r²SCAN is typically 20 to 30% too narrow, by our tests.", "With spin–orbit coupling a gap in r²SCAN is usually too narrow, so it needn't be nearer the real one than the gap without."], "caution": "The crystal's structure or ground state is in some doubt; see the notes after the results.", "values": {"electron_mass_mₑ": 0.28, "electron_masses_by_direction_mₑ": {"in the ab plane": 0.19, "along c": 2.4}, "electron_density_of_states_mass_mₑ": 1.3, "effective_density_of_conduction_states_at_300_K_per_cm3": 3.9e+19, "conduction_bottom_at": "M", "distance_to_the_next_conduction_band_eV": 0.0, "hole_mass_mₑ": 0.45, "hole_masses_by_direction_mₑ": {"in the ab plane": 0.31, "along c": 4.0}, "hole_density_of_states_mass_mₑ": 1.1, "effective_density_of_valence_states_at_300_K_per_cm3": 2.9e+19, "valence_top_at": "Γ", "distance_to_the_next_valence_band_eV": 0.0}, "structure": {"cell": {"a": 4.216, "c": 12.336}, "sites": [["Sr", "2b", "1/3", "2/3", 0], ["Ga", "2a", 0, 0, 0.2012], ["Sb", "2b", "1/3", "2/3", 0.2857], ["O", "2a", 0, 0, 0.0501]], "relaxed_in": "r²SCAN", "starting_structure": "a guess, made by putting other elements into another crystal's structure, and relaxing or resizing it with learned potentials"}, "ground_state": {"method": "r²SCAN", "program": "dft", "energy_above_hull_meV_per_atom": 7, "magnetic_order": "none"}, "notes_on_the_results": {"notes": ["Two bands meet at the valence top.", "The remaining notes are on the crystal's structure and ground state.", "The crystal lies 7 meV per atom above another structure of this formula, one from our own calculations in space group R3m."]}, "run_times": {"this_property": ["r²SCAN single point with band energies, 2 runs (8 atoms, 72 k-points): 16 s (bands at 42 k-points) and 25 s (bands at 110 k-points) on 4 vCPUs (AMD EPYC).", "r²SCAN single point with band energies, 4 runs (8 atoms, 72 k-points): from 11 s (bands at 217 k-points) to 13 s (bands at 320 k-points) on 16 vCPUs (AMD EPYC), summing to 46 s.", "BoltzTraP2, band interpolation and Boltzmann transport (8 atoms, 6 bands, 573 irreducible k-points): 35 s on 4 vCPUs (Intel Xeon).", "Together these used 17 vCPU-minutes."]}}